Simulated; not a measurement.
{"property": "how strain changes a point defect's energies", "host": "bixbyite In2O3", "formula": "In2O3", "defect": "Al on a site of In paired with C on a site of O", "symbol": "Al_In–C_O", "method": "Plane-wave PAW DFT, in a supercell of 160 sites with one k-point away from Γ, Gaussian smearing of 0.01 eV and no symmetry, at 0 K and without vibrations, dispersion or spin–orbit coupling. Each charge starts from its own lowest site, structure and spin, which a search of many sites, rebonded shapes and random moves had found in r²SCAN and HSE06, without strain and with an older build. HSE06 relaxed the atoms to 0.005 eV/Å without strain, and to 0.01 at each strain of the series. DD-r²SCAN and r²SCAN each moved the atoms again, without strain. Each method has its own lattice and elastic constants, and its cutoff's middle is 510 eV in HSE06, 570 eV in DD-r²SCAN and 570 eV in r²SCAN. DD-r²SCAN is a dielectric-dependent global hybrid on r²SCAN, whose 23.2% of exact exchange is the inverse of r²SCAN's optical permittivity. Each relaxed cell was searched for lower electronic states. A strained one starts from the unstrained structure and magnetic order, so another form may come lower under strain. Dipoles come from the stress less the perfect supercell's, averaged over the defect's own symmetry. Charged formation energies have Kumagai and Oba's correction, with r²SCAN's static permittivity and its slope in the strain. Their dipoles take the band edge's own slope, in place of the program's estimated offset.", "known_error": "Against measurements, and as a share of their mean size, HSE06 missed the volumes of 12 dopants in Si, Ge, GaAs and diamond by 20% on average, the pressure shifts of 16 levels in Si, Ge, GaAs and InP by 19%, and the traceless dipoles of 6 defects in Si and diamond by 26%, with every clear sign right. Most of those levels' shifts are largely the band's own. No other host was checked, and so no oxide or nitride.", "definitions": "Strain and stress are positive in tension. The conventional cell's a lies along x and its b in the plane of x and y, and tensors are listed as xx, yy, zz, yz, xz and xy. The elastic dipole is minus the formation energy's slope in the strain, with the atoms' chemical potentials fixed. The relaxation volume is that energy's slope in the pressure, where 1 Å³ is 6.24 meV/GPa. It's the crystal's change of volume at a fixed number of sites. An atom's listed neighbours are only its nearest, and may leave out bonds that are over about a tenth longer. A charged defect's values depend on where its electrons go, and have the Fermi level tied to the valence band's top unless they name the conduction band. Where a strain splits either edge, dipoles and slopes take its mean, while the series takes the highest valence state and the lowest conduction one. Under biaxial strain the crystal is a film on the named plane with a free face, and under uniaxial stress a bar along the named direction with free sides, both by linear elasticity. Slopes are for the printed orientation under each equivalent plane or direction. The series takes at each sign the one that lowers the energy most, as if the defect could turn. Each charge is oriented and turned by itself, so the difference of two charges' printed slopes needn't be a level's. The values hold only for the printed form and its copies under the host's symmetry. Any form on an unlike site or along an unlike bond wasn't strained, though it can lie close in energy and have slopes of the other sign.", "notes": ["By the search it can also take the charge +6, at which it wasn't strained.", "In HSE06 the correction for the charge's images gives +6 Å³ of the relaxation volume of the charge +4, which is less sure for that.", "At a volume change of +1.5% in HSE06, the charge +2 may have changed its form, as an atom moved 0.28 Å and its energy is 36 meV higher than the stresses account for."], "host_crystal": {"space_group": "Ia-3", "a_b_c_Å": {"HSE06": [10.139, 10.139, 10.139], "DD-r²SCAN": [10.079, 10.079, 10.079], "r²SCAN": [10.157, 10.157, 10.157]}, "volume_per_atom_Å3": {"HSE06": 13.03, "DD-r²SCAN": 12.8, "r²SCAN": 13.1}, "bulk_modulus_GPa": {"HSE06": 171, "DD-r²SCAN": 186, "r²SCAN": 169}, "elastic_constants_in_HSE06_GPa": {"C11": 260, "C12": 127, "C44": 67}, "band_gap_eV": {"HSE06": 2.64, "DD-r²SCAN": 3.67, "r²SCAN": 1.67}, "gap_under_pressure_meV_per_GPa": {"HSE06": 37.1, "DD-r²SCAN": 35.6, "r²SCAN": 33.7}, "dipole_to_add_per_unit_charge_for_the_conduction_band_in_HSE06_eV": [6.3, 6.3, 6.3, 0.0, 0.0, 0.0]}, "states": [{"charge": 4, "net_spin_μB": 0, "structure_in_HSE06": {"point_group_within_0.1_Å": "1", "in_words": "One Al has 3 O at 1.75 to 1.77 Å and 1 C at 1.93 Å, and lies 0.85 Å from a site of In, which in the perfect crystal has 6 neighbours at a mean 2.19 Å. One C lies between the sites, with 2 O at 1.27 Å and 1 Al at 1.93 Å. A site of O, which in the perfect crystal has 4 neighbours at a mean 2.18 Å, is empty, with 3 In at 2.33 to 2.40 Å and 1 Al at 2.46 Å from its middle. The host's other largest moves are O by 0.47 Å and O by 0.38 Å.", "nearest_atoms_Å": ["Al -0.61 0.62 0.74", "C -0.36 -1.26 0.40", "O -1.04 -1.83 -0.51", "O 0.42 -1.90 1.17", "O -1.73 0.80 2.08", "O -1.56 1.12 -0.67", "O 0.94 1.08 1.45", "In 2.65 -0.59 -2.19", "In 2.23 2.20 0.17", "In -0.48 2.25 -2.17"]}, "Bader_charges_and_volumes_in_HSE06": "Al +2.51 e and 3.7 Å³; C +1.08 e and 8.9 Å³; the perfect host's In +1.97 e and 12.1 Å³; the perfect host's O -1.32 e and 13.6 Å³", "elastic_dipole_eV": {"HSE06": [13.0, 22.6, 13.5, 2.2, -3.3, -2.7], "DD-r²SCAN": [13.1, 22.9, 13.7, 2.2, -3.3, -2.7], "r²SCAN": [13.0, 22.8, 13.6, 2.2, -2.9, -2.5]}, "relaxation_volume_Å3": {"HSE06": 15.3, "DD-r²SCAN": 14.3, "r²SCAN": 15.6}, "relaxation_volume_with_the_Fermi_level_at_the_conduction_band_Å3": {"HSE06": 39.1, "DD-r²SCAN": 37.0, "r²SCAN": 37.2}, "slopes_of_the_formation_energy": {"meV_per_%_of_biaxial_strain": {"(0 0 1)": {"HSE06": -225, "DD-r²SCAN": -222, "r²SCAN": -223}, "(0 1 0)": {"HSE06": -44, "DD-r²SCAN": -35, "r²SCAN": -38}, "(1 0 0)": {"HSE06": -235, "DD-r²SCAN": -234, "r²SCAN": -233}}, "meV_per_%_of_strain_under_uniaxial_stress": {"[1 1 0]": {"HSE06": -40, "DD-r²SCAN": -41, "r²SCAN": -43}, "[1 -1 0]": {"HSE06": -112, "DD-r²SCAN": -112, "r²SCAN": -108}, "[1 0 -1]": {"HSE06": -59, "DD-r²SCAN": -56, "r²SCAN": -52}, "[1 0 1]": {"HSE06": 29, "DD-r²SCAN": 31, "r²SCAN": 26}, "[0 1 -1]": {"HSE06": -49, "DD-r²SCAN": -51, "r²SCAN": -50}, "[0 1 1]": {"HSE06": -109, "DD-r²SCAN": -110, "r²SCAN": -108}}}}, {"charge": 2, "net_spin_μB": 0, "structure_in_HSE06": {"point_group_within_0.1_Å": "1", "in_words": "One Al has 3 O at 1.77 to 1.78 Å and 1 C at 1.92 Å, and lies 0.82 Å from a site of In, which in the perfect crystal has 6 neighbours at a mean 2.19 Å. One C lies between the sites, with 2 O at 1.27 Å and 1 Al at 1.92 Å. A site of O, which in the perfect crystal has 4 neighbours at a mean 2.18 Å, is empty, with 2 In at 2.05 to 2.08 Å, 1 In at 2.27 Å and 1 Al at 2.42 Å from its middle. The host's other largest moves are O by 0.45 Å and O by 0.42 Å.", "nearest_atoms_Å": ["Al -0.60 0.62 0.70", "C -0.37 -1.27 0.43", "O -1.05 -1.88 -0.46", "O 0.41 -1.89 1.22", "O -1.72 0.78 2.07", "O -1.67 1.09 -0.64", "O 0.91 1.09 1.51", "In 2.43 -0.41 -2.11", "In -0.21 2.02 -2.15", "In 2.20 2.14 0.08"]}, "Bader_charges_and_volumes_in_HSE06": "Al +2.50 e and 3.8 Å³; C +1.05 e and 8.5 Å³", "elastic_dipole_eV": {"HSE06": [6.8, 18.9, 6.8, 2.0, -3.6, 1.4], "DD-r²SCAN": [4.6, 17.5, 4.8, 2.3, -3.7, 2.2], "r²SCAN": [12.7, 23.1, 12.6, 2.1, -2.7, -0.5]}, "relaxation_volume_Å3": {"HSE06": 10.2, "DD-r²SCAN": 7.7, "r²SCAN": 15.3}, "relaxation_volume_with_the_Fermi_level_at_the_conduction_band_Å3": {"HSE06": 22.0, "DD-r²SCAN": 19.1, "r²SCAN": 26.1}, "slopes_of_the_formation_energy": {"meV_per_%_of_biaxial_strain": {"(0 0 1), (1 0 0)": {"HSE06": -191, "DD-r²SCAN": -174, "r²SCAN": -231}, "(0 1 0)": {"HSE06": 48, "DD-r²SCAN": 83, "r²SCAN": -22}}, "meV_per_%_of_strain_under_uniaxial_stress": {"[1 1 0]": {"HSE06": -83, "DD-r²SCAN": -88, "r²SCAN": -73}, "[1 -1 0]": {"HSE06": -46, "DD-r²SCAN": -30, "r²SCAN": -85}, "[1 0 -1]": {"HSE06": -32, "DD-r²SCAN": -21, "r²SCAN": -43}, "[1 0 1]": {"HSE06": 65, "DD-r²SCAN": 78, "r²SCAN": 28}, "[0 1 -1]": {"HSE06": -38, "DD-r²SCAN": -30, "r²SCAN": -51}, "[0 1 1]": {"HSE06": -91, "DD-r²SCAN": -91, "r²SCAN": -105}}}}], "levels": [{"transition": "(+4/+2)", "above_the_valence_band_eV": {"HSE06": 2.24, "DD-r²SCAN": 2.73, "r²SCAN": 1.43}, "growth_of_its_distance_from_the_valence_band_meV_per_GPa": {"HSE06": -16, "DD-r²SCAN": -20, "r²SCAN": -1}, "growth_of_its_distance_from_the_conduction_band_meV_per_GPa": {"HSE06": 53, "DD-r²SCAN": 56, "r²SCAN": 35}}], "agreement_of_the_methods": "Each of the defect's volumes and slopes has 3 methods. Of the 23 that aren't close to zero, they differ on the sign of 1 (the biaxial slope for the charge +2 on (0 1 0)), and their range is a median 18% of the largest size. They agree on the order of the charges' volumes.", "series_in_HSE06": {"hydrostatic_pressure": {"volume_change_%": [-1.5, 0.0, 1.5], "pressure_GPa": [2.66, 0.0, -2.47], "band_gap_eV": [2.734, 2.637, 2.543], "charge_+4": {"change_in_formation_energy_meV": [240, 0, -247], "the_same_at_the_conduction_band_meV": [626, 0, -625], "mean_distance_from_Al_to_its_3_nearest_O_Å": [1.756, 1.761, 1.765], "mean_distance_from_C_to_its_2_nearest_O_Å": [1.27, 1.271, 1.272]}, "charge_+2": {"change_in_formation_energy_meV": [141, 0, -135], "the_same_at_the_conduction_band_meV": [334, 0, -324], "mean_distance_from_Al_to_its_3_nearest_O_Å": [1.776, 1.779, 1.771], "mean_distance_from_C_to_its_2_nearest_O_Å": [1.274, 1.275, 1.274]}, "(+4/+2)_above_the_valence_band_eV": [2.189, 2.238, 2.294]}, "biaxial_strain_on_(0 0 1)_unless_another_is_named": {"strain_%": [-2.0, -1.0, 0.0, 1.0, 2.0], "stress_GPa": [-5.54, -2.7, 0.0, 2.56, 4.99], "volume_change_per_unit_strain": 1.02, "band_gap_eV": [2.72, 2.685, 2.637, 2.558, 2.467], "rise_of_the_valence_top_beyond_its_mean_slope_meV": [38, 15, 0, 13, 33], "charge_+4": {"plane": ["(0 1 0)", "(0 1 0)", null, "(1 0 0)", "(1 0 0)"], "change_in_formation_energy_meV": [180, 92, 0, -192, -381], "the_same_at_the_conduction_band_meV": [510, 282, 0, -510, -1063], "mean_distance_from_Al_to_its_3_nearest_O_Å": [1.747, 1.754, 1.761, 1.762, 1.764], "mean_distance_from_C_to_its_2_nearest_O_Å": [1.269, 1.27, 1.271, 1.272, 1.272]}, "charge_+2": {"plane": ["(0 1 0)", "(0 1 0)", null, "(1 0 0)", "(1 0 0)"], "change_in_formation_energy_meV": [-106, -42, 0, -171, -354], "the_same_at_the_conduction_band_meV": [59, 53, 0, -330, -695], "mean_distance_from_Al_to_its_3_nearest_O_Å": [1.77, 1.775, 1.779, 1.779, 1.768], "mean_distance_from_C_to_its_2_nearest_O_Å": [1.273, 1.274, 1.275, 1.275, 1.273]}, "(+4/+2)_above_the_valence_band_eV": [2.096, 2.171, 2.238, 2.249, 2.252]}, "uniaxial_stress_along_[1 1 0]_unless_another_is_named": {"strain_%": [-1.0, 0.0, 1.0], "stress_GPa": [-1.81, 0.0, 1.74], "volume_change_per_unit_strain": 0.35, "band_gap_eV": [2.654, 2.637, 2.612], "rise_of_the_valence_top_beyond_its_mean_slope_meV": [5, 0, 3], "charge_+4": {"direction": ["[1 0 1]", null, "[1 -1 0]"], "change_in_formation_energy_meV": [-15, 0, -103], "the_same_at_the_conduction_band_meV": [51, 0, -205], "mean_distance_from_Al_to_its_3_nearest_O_Å": [1.758, 1.761, 1.761], "mean_distance_from_C_to_its_2_nearest_O_Å": [1.271, 1.271, 1.271]}, "charge_+2": {"direction": ["[1 0 1]", null, "[0 1 1]"], "change_in_formation_energy_meV": [-64, 0, -88], "the_same_at_the_conduction_band_meV": [-31, 0, -139], "mean_distance_from_Al_to_its_3_nearest_O_Å": [1.776, 1.779, 1.778], "mean_distance_from_C_to_its_2_nearest_O_Å": [1.274, 1.275, 1.275]}, "(+4/+2)_above_the_valence_band_eV": [2.214, 2.238, 2.246]}}, "run_times": ["HSE06 relaxation and search for lower states of the perfect supercell, in the DFT code (160 atoms): 33 s on one H200.", "HSE06 relaxation and search for lower states, in the DFT code, 2 runs (160 atoms): 36 s each on one H100.", "HSE06 relaxations and searches for lower states under strain of the perfect supercell, in the DFT code (160 atoms): 53 s on one H100.", "HSE06 relaxations and searches for lower states under strain of the perfect supercell, in the DFT code, 5 runs (160 atoms): 56 to 111 s each on one H200.", "HSE06 relaxations and searches for lower states under strain, in the DFT code, 2 runs (160 atoms): 242 to 250 s each on one H100.", "DD-r²SCAN relaxation and search for lower states of the perfect supercell, in the DFT code (160 atoms): 50 s on one H100.", "DD-r²SCAN relaxation and search for lower states, in the DFT code, 2 runs (160 atoms): 49 to 56 s each on one H100.", "r²SCAN relaxation and search for lower states of the perfect supercell, in the DFT code (160 atoms): 91 s on 16 vCPUs (AMD EPYC).", "r²SCAN relaxation and search for lower states, in the DFT code, 2 runs (160 atoms): 132 to 190 s each on 16 vCPUs (AMD EPYC)."]}